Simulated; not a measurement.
{"property": "nucleation of a metal on a surface: a small cluster, flat against heaped", "metal": "Re", "atoms": 2, "substrate": "monolayer 1T-PtSe₂", "series": ["Re clusters on monolayer 1T-PtSe₂, by the number of atoms", "Clusters of 2 atoms on monolayer 1T-PtSe₂, by the metal", "Clusters of 2 Re atoms, by the substrate"], "slab": "It's one free-standing layer. Its cell has 48 atoms.", "method": "Plane-wave PAW DFT, with a dipole correction, a 2×2 k-mesh and 0.03 eV of Gaussian smearing, from which the energies are extrapolated to none. r²SCAN+rVV10 (cutoff 570 eV) chose the structures. PBEsol (420 eV) and rev-vdW-DF2 (420 eV) relaxed those again wherever they give a value, with no wider search. Each of these has its own lattice constant. HSE06+D3(BJ) (420 eV) gives single points on r²SCAN+rVV10's structures. In the DFT code each final energy had a search for lower electronic states with collinear spins, which doesn't try every magnetic order. There is no spin–orbit, zero-point or thermal term, and no vibrations were calculated. The free atom is in each method's lowest state, which needn't be the real atom's.", "search": "The learned potentials PET-MAD-S v1.6.0 and PET-OMat-S v1.0.0 (with D3) and a third one relaxed 350 random, grown and altered starts, and any that split or came within 4.3 Å of its periodic image was dropped. r²SCAN+rVV10 at 450 eV on a 1×1 k-mesh shifted off Γ began to relax 12 of their low structures, and went on with 6, of which 4 had the full settings. A potential also chose some of the relaxations' steps, but every structure here ends on DFT's own forces (at most 0.06 eV/Å, or 0.08 in the other relaxed methods).", "definitions": "A cluster is heaped if an atom sits on top of others, or stands over 1.2 Å above one and clearly further from the slab, so an upright one counts. Any other is called flat, and can be tilted, puckered or even three-dimensional. Either may be a saddle. One under which a bond of the slab has parted counts apart, as reacted. Reactions, alloying and defects weren't searched for. But for their difference, the energies are of the lower of flat and heaped, and a positive binding is a gain.", "known_errors": "This method missed our own marks against measurements. In r²SCAN+rVV10, dimers' binding on metals had a median error of 47% (0.09 eV; always guessing the measured median gives 34%), too strong in 6 of 14, with the right sign in 10 of 11 changes over 0.1 eV. Lone atoms' binding, nearly all on metals, had a median error of 26% (0.53 eV; always guessing the measured median gives 15%), too strong in 21 of 26, with the right sign in 48 of 62 changes over 0.1 eV. Whether the flat cluster of six is the lower gave the observed wetting in 50 of 59 pairs, and wrongly said 'wets' in 9 and 'does not wet' in 0, while guessing that metals alone are wetted gets 50. No nitride, silica or passivated face was among these. A search of twice the effort from another seed, on 25 random pairs of this sort, ended over 0.1 eV lower for 8 of 129 structures and as much higher for 1 (by at most 1.2 eV, or 11% of that one's binding against free atoms). It found 6 forms that the first hadn't, and missed 3. With a denser mesh (and a metal one layer thicker) or a wider sheet, the binding per atom of 12 clusters of four against free atoms moved by at most 0.09 eV (2%). Heaped less flat moved by at most 0.11 eV (10% of its mean size), but for one case whose new search missed the lowest heap, by 2.0 eV.", "doubts": ["Some of these results are doubtful; see the notes after them."], "energies_eV": {"heaped less flat, for the whole cluster (positive if flat is lower)": {"r²SCAN+rVV10": -0.38, "PBEsol": -0.12, "rev-vdW-DF2": -0.14, "HSE06+D3(BJ)": -0.5}, "binding per atom, against lone adatoms": {"r²SCAN+rVV10": 1.03, "PBEsol": 0.98, "rev-vdW-DF2": 1.05, "HSE06+D3(BJ)": 1.09}, "binding of the last atom, against a lone adatom": {"r²SCAN+rVV10": 2.05, "PBEsol": 1.96, "rev-vdW-DF2": 2.11, "HSE06+D3(BJ)": 2.19}, "energy per atom over the bulk metal": {"r²SCAN+rVV10": 4.74, "PBEsol": 4.79, "rev-vdW-DF2": 4.53}, "binding per atom, against free atoms": {"r²SCAN+rVV10": 3.22, "PBEsol": 4.0, "rev-vdW-DF2": 3.56, "HSE06+D3(BJ)": 2.89}}, "agreement_on_the_sign": {"heaped less flat, for the whole cluster (positive if flat is lower)": "all 4 methods agree", "binding per atom, against lone adatoms": "all 4 methods agree"}, "reacted_over_the_lowest_intact_in_r²SCAN+rVV10_eV": -4.67, "structures_in_r²SCAN+rVV10": {"surface_cell_ang": [[14.74, 0.0], [7.37, 12.76]], "flat": {"shape": "a line", "raised_atoms": 0, "distances_between_neighbours_ang": [2.12], "each_atom's_nearest_in_the_slab_ang": ["Se 2.43, Se 2.43", "Se 2.48"], "heights_over_the_clean_slab's_highest_atom_but_H_ang": [1.62, 2.34], "largest_move_of_a_slab_atom_but_H_ang": 0.16, "bader_charge_e": 0.6, "atoms'_Hirshfeld_moments_muB": [-0.8, 1.4], "moment_of_the_cell_muB": 1.0, "work_function_eV": 4.41, "binding_within_the_cluster_lifted_off_and_frozen_eV": 3.09, "binding_of_that_frozen_cluster_to_the_slab_eV": 2.97, "distance_to_its_periodic_image_ang": 13.1, "atoms_from_its_middle_ang": ["Re 0.86 0.50 -0.36", "Re -0.86 -0.50 0.36"], "nearest_slab_atoms_ang": ["Se 0.10 2.25 -1.85", "Se 2.00 -1.04 -1.85", "Se -1.74 -1.00 -1.91", "Pt 1.99 1.15 -3.20"]}, "heaped": {"shape": "a line", "raised_atoms": 1, "distances_between_neighbours_ang": [2.17], "each_atom's_nearest_in_the_slab_ang": ["Se 4.02", "Se 2.45, Se 2.46, Se 2.46, Pt 2.81"], "heights_over_the_clean_slab's_highest_atom_but_H_ang": [3.52, 1.35], "largest_move_of_a_slab_atom_but_H_ang": 0.14, "bader_charge_e": 0.51, "atoms'_Hirshfeld_moments_muB": [2.7, -0.6], "moment_of_the_cell_muB": 2.0, "highest_filled_and_lowest_empty_level_on_the_mesh_from_the_vacuum_eV": [-4.56, -4.38], "binding_within_the_cluster_lifted_off_and_frozen_eV": 2.93, "binding_of_that_frozen_cluster_to_the_slab_eV": 3.51, "distance_to_its_periodic_image_ang": 14.7, "atoms_from_its_middle_ang": ["Re 0.01 0.00 1.09", "Re -0.01 0.00 -1.09"], "nearest_slab_atoms_ang": ["Se 1.81 1.04 -2.36", "Se -1.83 1.04 -2.36", "Se -0.01 -2.11 -2.36", "Pt -0.01 -0.01 -3.90"]}, "reacted": {"shape": "a line", "distances_between_neighbours_ang": [2.27], "each_atom's_nearest_in_the_slab_ang": ["Se 2.24, Pt 2.48, Pt 2.52", "Se 2.40, Se 2.48, Pt 2.52, Se 2.53"], "heights_over_the_clean_slab's_highest_atom_but_H_ang": [-0.19, -0.98], "slab_bonds_parted": {"Pt–Se": 4}, "largest_move_of_a_slab_atom_but_H_ang": 2.04, "bader_charge_e": 1.57, "atoms'_Hirshfeld_moments_muB": [0.0, 0.0], "moment_of_the_cell_muB": 0.0, "highest_filled_and_lowest_empty_level_on_the_mesh_from_the_vacuum_eV": [-5.65, -4.95], "distance_to_its_periodic_image_ang": 12.8, "atoms_from_its_middle_ang": ["Re -0.81 0.68 0.39", "Re 0.82 -0.68 -0.39"], "nearest_slab_atoms_ang": ["Se -0.76 0.95 2.62", "Se 1.06 -2.63 0.99", "Se -0.88 -1.35 -2.08", "Pt -2.77 -0.37 -0.72", "Pt -0.78 2.89 -0.82", "Pt 1.55 0.09 -2.68", "Se 2.74 0.74 0.42", "Pt -0.80 -3.44 -0.62", "Se 3.15 -1.66 -2.37", "Se -2.69 1.78 -2.02"]}}, "states_in_HSE06+D3(BJ)": {"flat": {"moment_of_the_cell_muB": 2.0, "highest_filled_and_lowest_empty_level_on_the_mesh_from_the_vacuum_eV": [-4.44, -4.28]}, "heaped": {"moment_of_the_cell_muB": 2.0, "highest_filled_and_lowest_empty_level_on_the_mesh_from_the_vacuum_eV": [-4.66, -4.24]}, "clean slab": {"band_edges_from_the_vacuum_on_a_3x3_mesh_through_Gamma_eV": [-6.08, -4.12]}, "D3's_part_of_heaped_less_flat_which_can_jump_with_coordination_eV": 0.18}, "lone_adatom": {"binding_against_the_free_atom_eV": {"r²SCAN+rVV10": 2.19, "PBEsol": 3.01, "rev-vdW-DF2": 2.5, "HSE06+D3(BJ)": 1.8}, "in_r²SCAN+rVV10": {"each_atom's_nearest_in_the_slab_ang": ["Se 2.35, Se 2.35, Se 2.35"], "heights_over_the_clean_slab's_highest_atom_but_H_ang": [1.21], "largest_move_of_a_slab_atom_but_H_ang": 0.28, "bader_charge_e": 0.5, "atoms'_Hirshfeld_moments_muB": [1.8], "moment_of_the_cell_muB": 3.0, "work_function_eV": 4.83}}, "free_atom's_unpaired_electrons": {"r²SCAN+rVV10": 5.0, "PBEsol": 5.0, "rev-vdW-DF2": 5.0, "HSE06+D3(BJ)": 5.0}, "bulk_metal_cohesive_energy_eV": {"r²SCAN+rVV10": 7.96, "PBEsol": 8.79, "rev-vdW-DF2": 8.08}, "clean_slab_in_r²SCAN+rVV10": {"band_edges_from_the_vacuum_on_a_3x3_mesh_through_Gamma_eV": [-5.95, -4.36]}, "notes_on_the_results": {"doubts": ["With 1 and 2 Re a reacted structure lies lower in r²SCAN+rVV10, so the intact ones that the energies use are only metastable.", "The program questioned the state or energy of the flat cluster in HSE06+D3(BJ) (changed_filling)."]}, "run_times": ["relaxations with a learned potential, and not DFT, 5 runs (49 to 50 atoms): 1 to 9 s each on one shared H100.", "search for a cluster's structures on the learned potential PET-MAD-S v1.6.0, 2 runs (49 to 50 atoms): 158 to 188 s each on 8 vCPUs (AMD EPYC, Intel Xeon).", "search for a cluster's structures on the learned potential PET-OMat-S v1.0.0, 2 runs (49 to 50 atoms): 241 to 282 s each on 8 vCPUs (AMD EPYC).", "r²SCAN+rVV10 points of a first look at a cluster, in the DFT code, 9 runs (49 to 50 atoms): 13 to 32 s each on one H100.", "r²SCAN+rVV10 points of a first look at a cluster (first steps chosen on PET-MAD-S v1.6.0, corrected to them), in the DFT code, 5 runs (49 to 50 atoms): 28 to 34 s each on one H100.", "r²SCAN+rVV10 points of a first look at a cluster (first steps chosen on PET-OMat-S v1.0.0, corrected to them), in the DFT code, 5 runs (49 to 50 atoms): 18 to 29 s each on one H100.", "r²SCAN+rVV10 points that relax a cluster (first steps chosen on PET-MAD-S v1.6.0, corrected to them), in the DFT code, 2 runs (49 to 50 atoms): 25 to 28 s each on one H100.", "r²SCAN+rVV10 points that relax a cluster (first steps chosen on PET-OMat-S v1.0.0, corrected to them), in the DFT code, 5 runs (49 to 50 atoms): 14 to 41 s each on one H100.", "r²SCAN+rVV10 points that relax a cluster, in the DFT code, 2 runs (50 atoms): 17 to 20 s each on one H100.", "r²SCAN+rVV10 points that relax a cluster, with the search for lower states (first steps chosen on PET-MAD-S v1.6.0, corrected to them), in the DFT code (50 atoms): 104 s on one H100.", "r²SCAN+rVV10 points that relax a cluster, with the search for lower states, in the DFT code, 2 runs (50 atoms): 41 to 64 s each on one H100.", "r²SCAN+rVV10 points that relax a cluster, with the search for lower states (first steps chosen on PET-OMat-S v1.0.0, corrected to them), in the DFT code, 3 runs (49 to 50 atoms): 31 to 45 s each on one H100.", "PBEsol points that relax a cluster, with the search for lower states, in the DFT code, 2 runs (50 atoms): 25 to 31 s each on one H100.", "rev-vdW-DF2 points that relax a cluster, with the search for lower states, in the DFT code, 2 runs (50 atoms): 21 to 47 s each on one H100.", "HSE06+D3(BJ) single point of a cluster on its slab, with the search for lower states, in the DFT code, 3 runs (49 to 50 atoms): 52 to 111 s each on one H100.", "r²SCAN+rVV10 single points of a cluster lifted off its slab, with the search for lower states, in the DFT code, 2 runs (2 atoms): 14 to 25 s each on one H100.", "r²SCAN+rVV10 scan of a sheet's lattice constant in the DFT code (3 atoms): 21 s on 8 vCPUs (AMD EPYC).", "r²SCAN+rVV10 relaxation of a clean slab (48 atoms): 205 s on 16 vCPUs (AMD EPYC).", "test of whether clusters break a slab's bonds, on the learned potential PET-MAD-S v1.6.0 (52 atoms): 75 s on 4 vCPUs (Intel Xeon).", "test of whether clusters break a slab's bonds, on the learned potential PET-OMat-S v1.0.0 (52 atoms): 57 s on 4 vCPUs (Intel Xeon).", "drawing of a cluster's random starts, 14 runs (49 to 54 atoms): 3 to 4 s each on 4 vCPUs (AMD EPYC, Intel Xeon).", "PBEsol scan of a sheet's lattice constant in the DFT code (3 atoms): 13 s on 8 vCPUs (AMD EPYC).", "PBEsol relaxation of a clean slab, 2 runs (48 atoms): 14 to 170 s each on 16 vCPUs (AMD EPYC, Intel Xeon).", "PBEsol points that relax a cluster, with the search for lower states (first steps chosen on PET-OMat-S v1.0.0, corrected to them), in the DFT code (49 atoms): 25 s on one H100.", "rev-vdW-DF2 scan of a sheet's lattice constant in the DFT code (3 atoms): 20 s on 8 vCPUs (AMD EPYC).", "rev-vdW-DF2 relaxation of a clean slab, 2 runs (48 atoms): 17 to 191 s each on 16 vCPUs (AMD EPYC, Intel Xeon).", "rev-vdW-DF2 points that relax a cluster, with the search for lower states (first steps chosen on PET-OMat-S v1.0.0, corrected to them), in the DFT code (49 atoms): 28 s on one H100.", "r²SCAN+rVV10 single point of a clean slab, with the search for lower states, in the DFT code (48 atoms): 186 s on 16 vCPUs (AMD EPYC).", "r²SCAN+rVV10 states of a free atom in the DFT code (1 atoms): 43 s on 8 vCPUs (AMD EPYC).", "r²SCAN+rVV10 relaxation of a bulk metal in the DFT code (2 atoms): 18 s on 8 vCPUs (AMD EPYC).", "r²SCAN+rVV10 single point of a clean slab, for its band edges, in the DFT code (48 atoms): 9 s on one H200.", "PBEsol single point of a clean slab, with the search for lower states, in the DFT code (48 atoms): 60 s on 16 vCPUs (AMD EPYC).", "PBEsol states of a free atom in the DFT code (1 atoms): 11 s on 8 vCPUs (AMD EPYC).", "PBEsol relaxation of a bulk metal in the DFT code (2 atoms): 9 s on 8 vCPUs (AMD EPYC).", "rev-vdW-DF2 single point of a clean slab, with the search for lower states, in the DFT code (48 atoms): 66 s on 16 vCPUs (AMD EPYC).", "rev-vdW-DF2 states of a free atom in the DFT code (1 atoms): 17 s on 8 vCPUs (AMD EPYC).", "rev-vdW-DF2 relaxation of a bulk metal in the DFT code (2 atoms): 11 s on 8 vCPUs (AMD EPYC).", "HSE06+D3(BJ) single point of a clean slab, with the search for lower states, in the DFT code (48 atoms): 43 s on one H200.", "HSE06+D3(BJ) states of a free atom in the DFT code (1 atoms): 40 s on 8 vCPUs (AMD EPYC 9755).", "HSE06+D3(BJ) single point of a clean slab, for its band edges, in the DFT code (48 atoms): 16 s on one H200."]}